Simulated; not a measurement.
{"material": "Pmn2₁ AgCd₂GaS₄(100) on Pn-3m SiC₂N₄(100)", "family": "junctions of semiconductors and insulators", "design": {"substrate": "SiC2N4", "film": "AgCd2GaS4", "fit": 1}, "method": "One abrupt interface between two stoichiometric slabs in vacuum, at 0 K, with the film strained to the substrate. Indices are on the axes of each space group's standard setting. Each crystal was relaxed beforehand in r²SCAN+rVV10 in VASP. The learned potential PET-MAD ranked its faces and endings, and with D3 chose the arrangement, and but for magnetic metals and some other magnets set the film's thinning and inner displacements and each slab's far face, which DFT holds as they are. r²SCAN+rVV10 in our DFT code (PAW, 480 eV, dipole correction) relaxed up to 6 Å on each side of the interface, and the same atoms of each slab alone, for up to three pairs of endings. The values are those of the pair with the highest work of separation less the cost of its two cuts, which is the potential's less what the bare slabs gain in DFT. Band edges are those of the unstrained bulk crystals in HSE06, plus any spin–orbit shift from r²SCAN in VASP, lined up by the atoms' potentials in each slab's middle, and followed to the interface along any field there.", "check_against_measurements": {"summary": "The valence offsets were compared with published measurements on 103 pairs, whatever face was measured, and the conduction offsets on 40, many of them derived from measured gaps. They were 0.91 and 0.93 eV off (root mean square). Half of the valence offsets were within 0.38 eV, but 19 missed by over 1 eV, and the worst by 3.9 eV. Sorted afterwards, those with a face that is said to be made neutral by a partly filled plane, or with a warning of a field, did no better than predicting no change, and those with a gap of over 6 eV were about 1.2 eV off. The work and the dipole are unchecked. About a fifth of the library was added after this comparison: most of its magnets, ordered alloys and semimetals, every crystal of over 24 atoms, and those with Pr, Nd or a noble gas.", "properties": {"valence offset": {"bar": "missed, with a mean error in a change of 0.92 eV, against a bar of 0.35 and 1.76 for predicting no change", "least_change_taken_as_resolved": "0.95 eV"}, "conduction offset": {"bar": "missed, with a mean error in a change of 0.70 eV, against a bar of 0.35 and 1.42 for predicting no change", "least_change_taken_as_resolved": "0.95 eV"}}}, "warnings": ["Nothing tests how far the two crystals would react in time, or whether this interface could be grown. Other faces, endings or oxygen contents can give very different values."], "caution": "Some of these results are doubtful; see the notes after them.", "substrate": {"formula": "SiC2N4", "space_group": "Pn-3m", "lattice_lengths_A": [6.639, 6.639, 6.639], "face": "(100)", "cells_in_the_ending": 1, "outer_planes_before_relaxing": "N, C at 0.7 Å, N at 1.4 Å, Si at 2.4 Å (the cut goes through a plane of N₂, and leaves it partly filled, with N)", "on_the_relaxed_bare_face": "each element's outermost atom lies at a depth of 0.0 Å for N, 0.4 Å for C and 1.3 Å for Si", "hse06_gap_eV": 5.56, "r2scan_rvv10_gap_without_spin_orbit_coupling_eV": 4.79, "spin_orbit_coupling_included": false, "bare_ionisation_energy_eV": 8.78, "bare_electron_affinity_eV": 3.22}, "film": {"formula": "AgCd2GaS4", "space_group": "Pmn2_1", "lattice_lengths_A": [8.135, 6.902, 6.609], "face": "(100)", "cells_in_the_ending": 1, "outer_planes_before_relaxing": "AgGaS₂, Cd₂S₂ at 2.0 Å", "on_the_relaxed_bare_face": "each element's outermost atom lies at a depth of 0.0 Å for S, 0.7 Å for Ag, 0.7 Å for Ga and 2.2 Å for Cd", "note": "The lattice lengths are the unstrained crystal's, and the bare levels the strained film's.", "hse06_gap_eV": 2.23, "r2scan_rvv10_gap_without_spin_orbit_coupling_eV": 1.56, "spin_orbit_coupling_included": true, "bare_ionisation_energy_eV": 6.58, "bare_electron_affinity_eV": 4.36}, "fit": "1 cell of AgCd₂GaS₄(100) on 1 of SiC₂N₄(100), with [001] along [010], in 44.1 Å² and 90 atoms; the film is strained by +0.5% and −3.8% in the plane and +2.2% along its normal", "values": {"valence_offset_eV": 0.73, "conduction_offset_eV": -2.61, "work_of_separation_J_per_m2": 1.29, "shortest_distance_across_A": 1.9, "interface_dipole_eV": -1.46, "alignment": "straddling (type I), with the lower conduction edge in AgCd₂GaS₄ and the higher valence edge in AgCd₂GaS₄"}, "standard_errors": {}, "definitions": {"valence_offset_eV": "The film's valence edge less the substrate's.", "conduction_offset_eV": "The film's conduction edge less the substrate's.", "work_of_separation_J_per_m2": "The energy to part the interface into two relaxed slabs, with the film still strained.", "shortest_distance_across_A": "The shortest distance between an atom of the substrate and one of the film.", "interface_dipole_eV": "How far joining raises the film's levels against the substrate's, from where a common vacuum level puts them."}, "search": ["the learned potential PET-MAD, with D3's dispersion, relaxed 64 placings of 2 pairs of endings, and has a work of separation of 1.30 J/m² for this one", "SiC₂N₄ ends, before relaxing and in one cell of its face, in N, C at 0.7 Å, N at 1.4 Å, Si at 2.4 Å (the cut goes through a plane of N₂, and leaves it partly filled, with N)", "AgCd₂GaS₄ ends, before relaxing and in one cell of its face, in AgGaS₂, Cd₂S₂ at 2.0 Å"], "other_endings": ["in the same DFT with AgCd₂GaS₄ ending in Cd₂S₂, AgGaS₂ at 2.2 Å, which ranks 0.21 J/m² behind: valence offset +0.53 eV, conduction offset −2.80 eV, dipole −1.71 eV and work of separation 1.07 J/m², with a bare ionisation energy of 6.54 eV for AgCd₂GaS₄ and S–Si nearest across (its joined cell's furthest atom, of N, moved 2.63 Å; less sure, for a rearranged joined cell, a rearranged bare slab and a slab that may have changed form)"], "bonding": "shortest distance across 1.90 Å (Ga–N, the film's atom first); contacts within 1.17 times their covalent radii and 0.7 Å of both atoms' shortest: Ga–N 2.3 per nm² at 1.90 Å, S–Si 2.3 per nm² at 2.18 Å", "structure": {"cell_A": [[6.639, 0.0, 0.0], [0.0, 6.639, 0.0], [0.0, 0.0, 56.0]], "symbols": "N C N Si N N C C N N Si N N C C N N Si N N C C N N Si N N C C N N Si N N C C N N Si N C N S Cd Cd S Ag Ga S S S Cd Cd S Ag Ga S S S Cd Cd S Ag Ga S S S Cd Cd S Ag Ga S S S Cd Cd S Ag Ga S S S Cd Cd S Ag Ga S S", "substrate_atoms": 42, "positions_from_the_learned_potential_A": [[6.25, 0.35, 6.58], [5.96, 1.15, 7.39], [5.72, 2.09, 8.26], [4.47, 2.38, 9.21], [3.15, 1.41, 9.44], [4.36, 3.82, 10.07], [2.1, 1.26, 10.03], [5.11, 4.78, 10.21], [1.06, 1.09, 10.59], [5.75, 5.76, 10.4], [0.05, 0.04, 11.47], [5.67, 0.97, 12.4], [0.97, 5.67, 12.4], [4.98, 1.66, 13.09], [1.66, 4.98, 13.09], [4.29, 2.35, 13.78], [2.35, 4.29, 13.78], [3.32, 3.32, 14.75], [2.35, 2.35, 15.72], [4.29, 4.29, 15.72], [1.66, 1.66, 16.41], [4.98, 4.98, 16.41], [0.97, 0.97, 17.1], [5.67, 5.67, 17.1], [0.0, 0.0, 18.07], [5.67, 0.97, 19.04], [0.97, 5.67, 19.04], [4.98, 1.66, 19.73], [1.66, 4.98, 19.73], [4.29, 2.35, 20.42], [2.35, 4.29, 20.42], [3.52, 3.52, 21.34], [2.77, 2.78, 22.66], [4.66, 4.62, 21.91], [1.84, 2.26, 23.2], [5.27, 5.48, 22.48], [0.92, 1.76, 23.83], [5.86, 6.41, 22.99], [0.54, 0.1, 23.97], [1.85, 5.73, 23.59], [2.79, 5.59, 24.37], [3.73, 5.39, 25.08], [3.91, 5.89, 49.42], [4.79, 3.83, 48.48], [1.7, 5.45, 48.57], [0.53, 3.24, 48.85], [4.47, 6.55, 47.05], [1.23, 2.31, 46.92], [0.42, 0.18, 46.91], [3.52, 2.33, 46.9], [0.47, 3.25, 44.98], [1.24, 5.66, 44.83], [4.58, 3.28, 44.83], [3.78, 5.69, 44.71], [1.24, 2.24, 42.76], [4.51, 6.63, 42.76], [3.78, 2.12, 42.76], [0.15, 6.57, 42.76], [3.76, 5.69, 40.83], [4.57, 3.3, 40.69], [1.23, 5.67, 40.68], [0.47, 3.26, 40.54], [4.54, 0.07, 38.6], [1.21, 2.32, 38.6], [0.43, 0.19, 38.6], [3.49, 2.38, 38.6], [0.47, 3.26, 36.67], [1.23, 5.66, 36.53], [4.57, 3.3, 36.52], [3.76, 5.69, 36.38], [1.24, 2.24, 34.45], [4.51, 6.63, 34.45], [3.78, 2.12, 34.45], [0.15, 6.57, 34.45], [3.76, 5.69, 32.51], [4.57, 3.3, 32.37], [1.23, 5.67, 32.37], [0.47, 3.26, 32.22], [4.64, 0.25, 30.48], [1.23, 2.32, 30.29], [0.51, 0.17, 30.24], [3.49, 2.49, 30.25], [0.42, 3.28, 28.39], [1.44, 5.57, 28.22], [4.51, 3.23, 28.01], [3.93, 5.69, 28.32], [1.54, 1.9, 26.67], [4.46, 6.62, 26.33], [3.87, 2.08, 25.93], [0.11, 6.41, 26.08]], "relaxed_positions_A": [[6.25, 0.35, 6.58], [5.96, 1.15, 7.39], [5.72, 2.09, 8.26], [4.47, 2.38, 9.21], [3.15, 1.41, 9.44], [4.36, 3.82, 10.07], [2.1, 1.26, 10.03], [5.11, 4.78, 10.21], [1.06, 1.09, 10.59], [5.75, 5.76, 10.4], [0.05, 0.04, 11.47], [5.67, 0.97, 12.4], [0.97, 5.67, 12.4], [4.98, 1.66, 13.09], [1.66, 4.98, 13.09], [4.29, 2.35, 13.78], [2.35, 4.29, 13.78], [3.32, 3.32, 14.75], [2.35, 2.35, 15.72], [4.29, 4.29, 15.72], [1.66, 1.66, 16.41], [4.98, 4.98, 16.41], [0.97, 0.97, 17.1], [5.67, 5.67, 17.1], [0.0, 0.0, 18.07], [5.67, 0.97, 19.04], [0.97, 5.67, 19.04], [4.98, 1.66, 19.73], [1.66, 4.98, 19.73], [4.29, 2.35, 20.42], [2.35, 4.29, 20.42], [3.53, 3.53, 21.34], [2.8, 2.8, 22.68], [4.68, 4.65, 21.85], [1.86, 2.27, 23.19], [5.27, 5.48, 22.46], [0.91, 1.76, 23.79], [5.86, 6.39, 23.02], [0.56, 0.1, 23.96], [1.89, 5.78, 23.56], [2.82, 5.59, 24.35], [3.73, 5.35, 25.1], [3.92, 5.89, 49.45], [4.8, 3.83, 48.5], [1.72, 5.44, 48.59], [0.55, 3.24, 48.88], [4.49, 6.55, 47.07], [1.24, 2.31, 46.94], [0.44, 0.18, 46.93], [3.54, 2.33, 46.93], [0.48, 3.25, 45.0], [1.26, 5.66, 44.85], [4.59, 3.28, 44.85], [3.79, 5.69, 44.73], [1.26, 2.24, 42.79], [4.53, 6.62, 42.79], [3.79, 2.12, 42.79], [0.16, 6.56, 42.79], [3.77, 5.69, 40.85], [4.59, 3.3, 40.71], [1.25, 5.66, 40.71], [0.48, 3.26, 40.56], [4.56, 0.06, 38.63], [1.23, 2.32, 38.63], [0.44, 0.18, 38.63], [3.51, 2.38, 38.63], [0.48, 3.25, 36.69], [1.25, 5.66, 36.55], [4.59, 3.3, 36.55], [3.77, 5.69, 36.4], [1.26, 2.24, 34.47], [4.53, 6.62, 34.47], [3.79, 2.12, 34.47], [0.16, 6.56, 34.47], [3.77, 5.69, 32.54], [4.59, 3.3, 32.39], [1.25, 5.66, 32.39], [0.48, 3.26, 32.24], [4.63, 0.22, 30.47], [1.25, 2.32, 30.32], [0.51, 0.18, 30.26], [3.51, 2.48, 30.27], [0.43, 3.27, 28.41], [1.44, 5.58, 28.25], [4.51, 3.21, 28.03], [3.93, 5.68, 28.3], [1.57, 1.89, 26.7], [4.47, 6.6, 26.31], [3.89, 2.07, 25.92], [0.14, 6.4, 26.07]], "largest_force_eV_per_A": 0.057}, "notes_on_the_results": {"warnings": ["SiC₂N₄'s bare levels, and so the dipole, are those of its partly filled plane, and may be far from a real surface's. So may the line-up, where the crystals hardly bond.", "The joined cell has rearranged, moving an atom of N in SiC₂N₄ by 2.6 Å, and another search could end elsewhere.", "Alone, the slab of SiC₂N₄ has rearranged, moving an atom of N by 3.4 Å. Its bare levels are that slab's, and the work is measured against it."]}, "run_times": ["structure search with the learned potential PET-MAD and D3 (90 atoms): 457 s on 16 vCPUs (AMD EPYC).", "r²SCAN+rVV10 potentials and edges of a bulk crystal in our DFT code, 2 runs (14 to 16 atoms): 5 to 10 s each on 16 vCPUs (AMD EPYC).", "HSE06 band edges of a bulk crystal in our DFT code, 2 runs (14 to 16 atoms): 7 to 14 s each on 16 vCPUs (AMD EPYC).", "r²SCAN+rVV10 relaxation of a slab in our DFT code, 5 runs (42 to 90 atoms): 52 to 499 s each on 16 vCPUs (Intel Xeon).", "r²SCAN+rVV10 single point of a slab in our DFT code, 5 runs (42 to 90 atoms): 23 to 192 s each on 16 vCPUs (Intel Xeon)."]}